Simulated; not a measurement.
{"series": "Adsorption of PH3 on H-ended Si", "what_changes": "the face", "about": "These values are gathered from the members' own records, and the series may have further members that aren't given here. A pair of members is compared in the methods that have both. The methods disagree on it if two put it in opposite orders, each by more than any stated margin, and it's otherwise too close to tell if one is within that margin. Signs are counted likewise. A percentage is null where the mean size is within the margin. Agreement between methods doesn't show that they're right.", "quantities": [{"quantity": "adsorption energy, in eV", "methods_and_checks": ["Plane-wave PAW DFT, with one adsorbate in a periodic slab's cell. A learned potential proposed the poses, r²SCAN+rVV10 relaxed the best, and the other functionals took its lowest structure, which they relaxed again on metals and left as it was elsewhere, so another form may be lower in them. Each value is for the lowest structure found in which the adsorbate stays whole, counted from the clean slab and the free adsorbate, and is negative for binding. A member that reacted in every start, or in effect in its lowest structure, is missing. Reactions weren't searched for and no barrier was calculated, so a member with no remark on a lower product may be only metastable too. Members can also differ in their cell, as each one's coverage shows, and unlike surfaces in their slab's thickness and in how fully they're ended."], "members": [{"member": "Si(100)-(2×1), with one H on each dimer atom", "note": "0.8 per nm²; no bond to the surface; its class is unchecked against measurements", "r²SCAN+rVV10": -0.2, "rev-vdW-DF2": -0.21, "RPBE-D3": -0.17, "HSE06-D3": -0.32, "ωB97M-V": -0.29}, {"member": "Si(110), with one H on each top Si atom", "note": "0.8 per nm²; no bond to the surface; its class is unchecked against measurements", "r²SCAN+rVV10": -0.14, "rev-vdW-DF2": -0.15, "RPBE-D3": -0.14, "HSE06-D3": -0.2, "ωB97M-V": -0.18}, {"member": "Si(111), with one H on each top Si atom", "note": "0.9 per nm²; no bond to the surface; its class is unchecked against measurements", "r²SCAN+rVV10": -0.12, "rev-vdW-DF2": -0.14, "RPBE-D3": -0.14, "HSE06-D3": -0.2, "ωB97M-V": -0.16}], "agreement": {"margin": 0.05, "all methods": {"on_each_member's_sign": {"agree": 3, "disagree": 0}, "on_each_pair's_order": {"agree": 0, "disagree": 0, "too_close_to_tell": 3}}, "rev-vdW-DF2 against r²SCAN+rVV10": {"on_each_member's_sign": {"agree": 3, "disagree": 0}, "on_each_pair's_order": {"agree": 2, "disagree": 0, "too_close_to_tell": 1}, "mean_difference": -0.0133, "mean_absolute_difference_as_percent_of_the_mean_size": 8.7, "mean_absolute_difference_in_changes_between_members_as_percent_of_their_mean_size": 12.5}, "RPBE-D3 against r²SCAN+rVV10": {"on_each_member's_sign": {"agree": 3, "disagree": 0}, "on_each_pair's_order": {"agree": 0, "disagree": 0, "too_close_to_tell": 3}, "mean_difference": 0.00333, "mean_absolute_difference_as_percent_of_the_mean_size": 10.9, "mean_absolute_difference_in_changes_between_members_as_percent_of_their_mean_size": 62.5}, "HSE06-D3 against r²SCAN+rVV10": {"on_each_member's_sign": {"agree": 3, "disagree": 0}, "on_each_pair's_order": {"agree": 2, "disagree": 0, "too_close_to_tell": 1}, "mean_difference": -0.0867, "mean_absolute_difference_as_percent_of_the_mean_size": 56.5, "mean_absolute_difference_in_changes_between_members_as_percent_of_their_mean_size": 75.0}, "ωB97M-V against r²SCAN+rVV10": {"on_each_member's_sign": {"agree": 3, "disagree": 0}, "on_each_pair's_order": {"agree": 2, "disagree": 0, "too_close_to_tell": 1}, "mean_difference": -0.0567, "mean_absolute_difference_as_percent_of_the_mean_size": 37.0, "mean_absolute_difference_in_changes_between_members_as_percent_of_their_mean_size": 62.5}}}]}